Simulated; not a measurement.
{"series": "Crystals of P and Ru", "what_changes": "the composition, and with it the structure", "about": "These values are gathered from the members' own records, and the series may have further members that aren't given here. A pair of members is compared in the methods that have both. The methods disagree on it if two put it in opposite orders, each by more than any stated margin, and it's otherwise too close to tell if one is within that margin. Signs are counted likewise. A percentage is null where the mean size is within the margin. Agreement between methods doesn't show that they're right.", "quantities": [{"quantity": "the static energy of formation from the elements, in eV an atom", "methods_and_checks": ["Plane-wave PAW DFT, with no Hubbard U or spin–orbit coupling. rev-vdW-DF2 made the structures, and the other functionals are single points on those. Each energy had a search for lower electronic states, and is extrapolated to no smearing. optB88-vdW is close kin to rev-vdW-DF2, so their agreement shows little, and RPBE has no dispersion, which leaves layered and molecular crystals strained or unbound. P is counted from black phosphorus. This sort of solid hasn't been checked against measurements here."], "members": [{"member": "RuP4 in P-1 (2)", "rev-vdW-DF2": -0.468, "r²SCAN+rVV10": -0.54, "optB88-vdW": -0.446, "RPBE": -0.457}, {"member": "RuP3 in P-1 (2)", "rev-vdW-DF2": -0.542, "r²SCAN+rVV10": -0.615, "optB88-vdW": -0.517, "RPBE": -0.53}, {"member": "RuP2 in Pnnm (58)", "rev-vdW-DF2": -0.631, "r²SCAN+rVV10": -0.702, "optB88-vdW": -0.598, "RPBE": -0.609}, {"member": "RuP in Pnma (62)", "rev-vdW-DF2": -0.55, "r²SCAN+rVV10": -0.641, "optB88-vdW": -0.5, "RPBE": -0.555}, {"member": "Ru2P in Pnma (62)", "rev-vdW-DF2": -0.376, "r²SCAN+rVV10": -0.448, "optB88-vdW": -0.333, "RPBE": -0.399}], "agreement": {"margin": 0.01, "all methods": {"on_each_member's_sign": {"agree": 5, "disagree": 0}, "on_each_pair's_order": {"agree": 9, "disagree": 1}}, "r²SCAN+rVV10 against rev-vdW-DF2": {"on_each_member's_sign": {"agree": 5, "disagree": 0}, "on_each_pair's_order": {"agree": 9, "disagree": 0, "too_close_to_tell": 1}, "mean_difference": -0.0758, "mean_absolute_difference_as_percent_of_the_mean_size": 14.8, "mean_absolute_difference_in_changes_between_members_as_percent_of_their_mean_size": 6.9}, "optB88-vdW against rev-vdW-DF2": {"on_each_member's_sign": {"agree": 5, "disagree": 0}, "on_each_pair's_order": {"agree": 9, "disagree": 0, "too_close_to_tell": 1}, "mean_difference": 0.0346, "mean_absolute_difference_as_percent_of_the_mean_size": 6.7, "mean_absolute_difference_in_changes_between_members_as_percent_of_their_mean_size": 12.5}, "RPBE against rev-vdW-DF2": {"on_each_member's_sign": {"agree": 5, "disagree": 0}, "on_each_pair's_order": {"agree": 9, "disagree": 0, "too_close_to_tell": 1}, "mean_difference": 0.0034, "mean_absolute_difference_as_percent_of_the_mean_size": 2.8, "mean_absolute_difference_in_changes_between_members_as_percent_of_their_mean_size": 18.1}}}]}